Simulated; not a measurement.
{"formula": "Y4Ru3", "space_group": "I-43m", "property": "plasma frequency and Fermi velocity", "method": {"name": "r²SCAN", "program": "The DFT code and BoltzTraP2 26.3.1", "known_error": "In our tests on 28 metals, its plasma frequencies missed the measured ones by 13% in the median and were mostly too high, most of all in the magnets Fe and FeSn, at 1.7 and 2.6 times the measured."}, "notes": ["BoltzTraP2 interpolated the bands from 56 irreducible k-points. The sums over the Fermi surface are at 300 K, without spin–orbit coupling. The plasma frequency is Drude's, unscreened. All electrons are taken to have one mean free path λ, which isn't calculated. Correlations that make electrons heavier are left out."], "caution": "The crystal's structure or ground state is in some doubt; see the notes after the results.", "structure": {"cell": {"a": 6.73}, "sites": [["Y", "8c", 0.2082, 0.2082, 0.2082], ["Ru", "6b", 0, 0.5, 0.5]], "relaxed_in": "r²SCAN", "starting_structure": "a guess, made by putting other elements into another crystal's structure, and relaxing or resizing it with learned potentials"}, "values": {"plasma_frequency_eV": 4.52, "rms_fermi_velocity_1e5_m_per_s": 6.03, "resistivity_times_mean_free_path_1e-16_ohm_m2": 15.2}, "ground_state": {"method": "r²SCAN", "program": "dft", "energy_above_hull_meV_per_atom": 1, "magnetic_order": "none"}, "notes_on_the_results": {"notes": ["On their own k-mesh, these sums have 0.47 states per eV and atom at the Fermi level.", "The remaining notes are on the crystal's structure and ground state.", "Learned potentials relaxed some other structures of this formula and put them higher, and DFT didn't calculate them, so one may still be lower."]}, "run_times": {"this_property": ["r²SCAN single point with band energies, 2 runs (7 atoms, 7×7×7 k-mesh): 11 s (bands at 29 k-points) and 13 s (bands at 56 k-points) on 4 vCPUs (AMD EPYC).", "r²SCAN single point with band energies (7 atoms, 7×7×7 k-mesh, bands at 320 k-points): 12 s on 16 vCPUs (AMD EPYC).", "BoltzTraP2, band interpolation and Boltzmann transport, 2 runs (7 atoms, 6 bands): 8 s (29 irreducible k-points) and 8 s (56 irreducible k-points) on 4 vCPUs (AMD EPYC).", "Together these used 5.9 vCPU-minutes."]}}